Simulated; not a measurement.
{"formula": "Ta2Te4O13", "space_group": "P-1", "property": "orbital make-up of the electronic states", "method": {"name": "r²SCAN, with Löwdin's projections of the states", "program": "our DFT code", "known_error": "In our tests on 61 crystals, our DFT code and VASP agreed within 0.05 eV on a centre and 1 point on a share nine times in ten, but another choice of orbitals often changes a share by 10 to 60% of itself, and typically moves a centre by 0.1 eV, or by 0.3 for an early metal's d and 0.7 for a metal's p."}, "notes": ["Our DFT code projects the states on free atoms' orbitals, made orthogonal by Löwdin's method, and our own script averages over energy, so counts and shares are approximate.", "A shell's centre is the mean energy of the middle 80% of its filled states, over all its element's atoms, and its marks are the means around their 10% and 90% points. Its count includes its share of the bonds, so a formally empty shell has one too.", "What a shell has below the lowest energy that is counted, as in the 2s bands of N, O and F, is left out, so its count can be short.", "Energies are from the valence-band top, and states are counted down to −12 eV, or −17 for Te 5s. A shell may have gaps between its marks, so its centre is a mean and needn't be a level. Weight in a distant band can pull a mark far out, and the centre too.", "The shares of the highest filled and the lowest empty state are means over any states that are degenerate with them. Those within 0.3 eV can differ, since a flatter band nearby can outweigh that state.", "The rest of the states lies in shells that aren't named, such as most elements' outer s, or in no orbital, as between the atoms. Most metals' empty p shells aren't projected on, so their neighbours' counts and shares take in part of that weight.", "These states are calculated without spin–orbit coupling, which would split Ta 5d and Te 5p.", "The remaining notes are on the crystal's structure and ground state.", "In a wide-gap oxide of Ti, V, Nb, Ta, Mo or W, the gap in r²SCAN is typically 0 to 15% below the measured edge of absorption, by our tests."], "structure": {"cell": {"a": 7.511, "b": 12.795, "c": 12.843, "alpha": 116.21, "beta": 90.13, "gamma": 90.13}, "sites": [["Ta", "2i", 0.1198, 0.2846, 0.4676], ["Ta", "2i", 0.1269, 0.7946, 0.9601], ["Ta", "2i", 0.3734, 0.2054, 0.0461], ["Ta", "2i", 0.3796, 0.7052, 0.5297], ["Te", "2i", 0.0467, 0.2353, 0.7119], ["Te", "2i", 0.123, 0.4663, 0.2977], ["Te", "2i", 0.128, 0.9835, 0.7986], ["Te", "2i", 0.2035, 0.5461, 0.0106], ["Te", "2i", 0.2877, 0.9481, 0.4821], ["Te", "2i", 0.3764, 0.5501, 0.7227], ["Te", "2i", 0.3782, 0.0496, 0.2391], ["Te", "2i", 0.4696, 0.2663, 0.8082], ["O", "2i", 0.0397, 0.5104, 0.1006], ["O", "2i", 0.0599, 0.4254, 0.6203], ["O", "2i", 0.0647, 0.9295, 0.1091], ["O", "2i", 0.1067, 0.3815, 0.384], ["O", "2i", 0.1162, 0.8776, 0.8672], ["O", "2i", 0.1258, 0.2451, 0.0705], ["O", "2i", 0.127, 0.9004, 0.3499], ["O", "2i", 0.128, 0.7506, 0.5613], ["O", "2i", 0.1302, 0.1907, 0.5577], ["O", "2i", 0.1358, 0.7025, 0.0566], ["O", "2i", 0.1888, 0.6405, 0.8217], ["O", "2i", 0.187, 0.1423, 0.329], ["O", "2i", 0.1932, 0.1412, 0.7526], ["O", "2i", 0.2887, 0.3419, 0.7671], ["O", "2i", 0.3151, 0.563, 0.386], ["O", "2i", 0.3218, 0.0636, 0.8971], ["O", "2i", 0.3572, 0.6137, 0.6182], ["O", "2i", 0.3659, 0.117, 0.1348], ["O", "2i", 0.3731, 0.3276, 0.5015], ["O", "2i", 0.3754, 0.5994, 0.1479], ["O", "2i", 0.3756, 0.8291, 0.9931], ["O", "2i", 0.3799, 0.7951, 0.4345], ["O", "2i", 0.3914, 0.3084, 0.9613], ["O", "2i", 0.4326, 0.8498, 0.6765], ["O", "2i", 0.4353, 0.3501, 0.1903], ["O", "2i", 0.4486, 0.9984, 0.4026]], "relaxed_in": "r²SCAN", "starting_structure": "a guess, made by putting other elements into another crystal's structure, and relaxing or resizing it with learned potentials"}, "values": {"filled_shells": {"Ta 5d": {"electrons_per_atom": 2.3, "centre_eV": -4.16, "lower_mark_eV": -6.6, "upper_mark_eV": -2.1}, "Te 5s": {"electrons_per_atom": 1.4, "centre_eV": -8.03, "lower_mark_eV": -10.7, "upper_mark_eV": -0.9}, "Te 5p": {"electrons_per_atom": 1.8, "centre_eV": -4.47, "lower_mark_eV": -6.3, "upper_mark_eV": -1.3}, "O 2p": {"electrons_per_atom": 5.0, "centre_eV": -2.85, "lower_mark_eV": -6.2, "upper_mark_eV": -0.9}}, "shares_within_0.3_eV_of_the_valence_band_top_percent": {"O 2p": 72, "Te 5s": 13, "Te 5p": 11, "Ta 5d": 1, "the rest": 3}, "shares_within_0.3_eV_of_the_conduction_band_bottom_percent": {"Ta 5d": 47, "Te 5p": 32, "O 2p": 11, "Te 5s": 1, "the rest": 9}, "shares_of_the_highest_filled_state_percent": {"O 2p": 70, "Te 5s": 14, "Te 5p": 13, "Ta 5d": 1, "the rest": 3}, "shares_of_the_lowest_empty_state_percent": {"Ta 5d": 69, "Te 5p": 20, "O 2p": 6, "the rest": 5}}, "ground_state": {"method": "r²SCAN", "program": "our DFT code", "energy_above_hull_meV_per_atom": 0, "magnetic_order": "none"}, "run_times": {"this_property": ["Our DFT code, r²SCAN single point with density of states (76 atoms, 36 k-points, 200-point k-mesh for the density of states): 8.5 min on 16 vCPUs (AMD EPYC)."]}}